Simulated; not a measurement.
{"formula": "YRhF7", "space_group": "P2_1/c", "property": "altermagnetism and spin splitting", "method": {"name": "r²SCAN", "program": "dft", "known_error": "Its classing of a given order agreed with a second analysis for all 137 antiferromagnets in our tests, so it is as sure as the calculated order and structure."}, "notes": ["The remaining notes are on the crystal's structure and ground state.", "r²SCAN can choose the wrong magnetic order, or give one to a crystal that really has none."], "caution": "The crystal's structure or ground state is in some doubt; see the notes after the results.", "structure": {"cell": {"a": 8.779, "b": 5.41, "c": 11.886, "beta": 117.78}, "sites": [["Y", "4e", 0.1885, 0.2458, 0.2677], ["Rh", "4e", 0.2719, 0.7439, 0.0441], ["F", "4e", 0.0295, 0.7436, 0.9507], ["F", "4e", 0.0358, 0.5911, 0.7326], ["F", "4e", 0.2536, 0.5504, 0.1751], ["F", "4e", 0.2707, 0.0342, 0.1327], ["F", "4e", 0.2788, 0.053, 0.4601], ["F", "4e", 0.2949, 0.5562, 0.4168], ["F", "4e", 0.4846, 0.2244, 0.3597]], "relaxed_in": "r²SCAN", "starting_structure": "a guess, made by putting other elements into another crystal's structure, and relaxing or resizing it with learned potentials"}, "values": {"is_altermagnet": false, "largest_spin_moment_within_a_sphere_μB": 0.56, "best_other_order_less_best_altermagnet_meV_per_magnetic_atom": -3.4}, "ground_state": {"method": "r²SCAN", "program": "dft", "energy_above_hull_meV_per_atom": 0, "magnetic_order": "antiferromagnetic"}, "notes_on_the_results": {"notes": ["In the calculated order, spins are opposed in all of the Rh–Rh pairs at 5.12 Å and in all at 5.19 Å. The real crystal's pattern can be another.", "It isn't an altermagnet, since an inversion takes one spin's atoms to the other's, which makes the two spins' bands the same at every k-point. Of the orders that were searched, the best altermagnet lies 3.4 meV per Rh higher. That compares the best order of each sort on the structure and k-points of the search's rougher runs, and so leaves out what each gains by relaxing.", "The remaining notes are on the crystal's structure and ground state.", "Without a U, the gap in r²SCAN of a compound with moments on an open d shell can be several times too narrow.", "The ground state leaves out spin–orbit coupling, which is strong on Rh, and can change or remove the moments, and with them the order and any gap."]}}